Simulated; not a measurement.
{"formula": "Zr3AgGa3", "space_group": "C2/m", "property": "plasma frequency and Fermi velocity", "method": {"name": "r²SCAN", "program": "The DFT code and BoltzTraP2 26.3.1", "known_error": "In our tests on 28 metals, its plasma frequencies missed the measured ones by 13% in the median and were mostly too high, most of all in the magnets Fe and FeSn, at 1.7 and 2.6 times the measured."}, "notes": ["BoltzTraP2 interpolated the bands from 614 irreducible k-points. The sums over the Fermi surface are at 300 K, without spin–orbit coupling. The plasma frequency is Drude's, unscreened. All electrons are taken to have one mean free path λ, which isn't calculated. Correlations that make electrons heavier are left out."], "structure": {"cell": {"a": 10.434, "b": 4.058, "c": 13.275, "beta": 109.57}, "sites": [["Zr", "4i", 0.0146, 0, 0.3693], ["Zr", "4i", 0.1102, 0, 0.922], ["Zr", "4i", 0.2383, 0, 0.221], ["Ag", "4i", 0.2671, 0, 0.6013], ["Ga", "4i", 0.3799, 0, 0.4488], ["Ga", "4i", 0.3856, 0, 0.9272], ["Ga", "4i", 0.4811, 0, 0.775]], "relaxed_in": "r²SCAN", "starting_structure": "a guess, made by putting other elements into a known structure and scaling its cell"}, "values": {"plasma_frequency_eV": 2.48, "rms_fermi_velocity_1e5_m_per_s": 2.9, "resistivity_times_mean_free_path_1e-16_ohm_m2": 26.5, "lowest_plasma_frequency_eV": 2.08, "highest_plasma_frequency_eV": 2.73, "resistivity_times_mean_free_path_along_best_axis_1e-16_ohm_m2": 23.2, "resistivity_times_mean_free_path_along_worst_axis_1e-16_ohm_m2": 32.6}, "ground_state": {"method": "r²SCAN", "program": "dft", "energy_above_hull_meV_per_atom": 77, "magnetic_order": "none"}, "notes_on_the_results": {"notes": ["The plasma frequency is 2.73 eV at 15° from a, 2.59 along b and 2.08 at 15° from the normal to the ab plane, with a root mean square of 2.48. On their own k-mesh, these sums have 0.53 states per eV and atom at the Fermi level.", "The resistivity times λ is 23.2 × 10⁻¹⁶ Ω m² at 19° from a, 25.2 along b and 32.6 at 19° from the normal to the ab plane, with a harmonic mean of 26.5."]}, "run_times": {"this_property": ["r²SCAN single point with band energies, 5 runs (14 atoms, 200 k-points): from 20 s (bands at 82 k-points) to 58 s (bands at 614 k-points) on 16 vCPUs, summing to 2.6 min.", "BoltzTraP2, band interpolation and Boltzmann transport, 3 runs (14 atoms, 9 bands): from 2 s (82 irreducible k-points) to 4 s (614 irreducible k-points) on 4 vCPUs (AMD EPYC), summing to 10 s.", "Together these used 43 vCPU-minutes."]}}